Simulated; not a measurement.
{"material": "R3c BiAlO₃(11-20) on P6₃/mmc MoS₂(0001)", "family": "junctions of semiconductors and insulators", "design": {"substrate": "MoS2", "film": "BiAlO3", "fit": 1}, "method": "One abrupt interface between two stoichiometric slabs in vacuum, at 0 K, with the film strained to the substrate. Indices are on the axes of each space group's standard setting. Each crystal was relaxed beforehand in r²SCAN+rVV10 in VASP. The learned potential PET-MAD ranked its faces and endings, and with D3 chose the arrangement, and but for magnetic metals and some other magnets set the film's thinning and inner displacements and each slab's far face, which DFT holds as they are. r²SCAN+rVV10 in our DFT code (PAW, 480 eV, dipole correction) relaxed up to 6 Å on each side of the interface, and the same atoms of each slab alone, for up to three pairs of endings. The values are those of the pair with the highest work of separation less the cost of its two cuts, which is the potential's less what the bare slabs gain in DFT. Band edges are those of the unstrained bulk crystals in HSE06, plus any spin–orbit shift, lined up by the atoms' potentials in each slab's middle, and followed to the interface along any field there. The spin–orbit shifts of BiAlO₃ are HSE06's own, on that build. They're how far the whole zone's edges move, against the mean potential, when the coupling is turned on. The spin–orbit shifts of MoS₂ are from r²SCAN in VASP.", "check_against_measurements": {"summary": "The valence offsets were compared with published measurements on 103 pairs, whatever face was measured, and the conduction offsets on 40, many of them derived from measured gaps. They were 0.91 and 0.93 eV off (root mean square). Half of the valence offsets were within 0.38 eV, but 19 missed by over 1 eV, and the worst by 3.9 eV. Sorted afterwards, those with a face that is said to be made neutral by a partly filled plane, or with a warning of a field, did no better than predicting no change, and those with a gap of over 6 eV were about 1.2 eV off. The work and the dipole are unchecked. About a fifth of the library was added after this comparison: most of its magnets, ordered alloys and semimetals, every crystal of over 24 atoms, and those with Pr, Nd or a noble gas.", "properties": {"valence offset": {"bar": "missed, with a mean error in a change of 0.92 eV, against a bar of 0.35 and 1.76 for predicting no change", "least_change_taken_as_resolved": "0.95 eV"}, "conduction offset": {"bar": "missed, with a mean error in a change of 0.70 eV, against a bar of 0.35 and 1.42 for predicting no change", "least_change_taken_as_resolved": "0.95 eV"}}}, "known_limit": "Our DFT code often warns that a k-mesh, which is shifted off Γ, lacks the crystal's symmetry. For 107 bulk crystals with that warning, the HSE06 gaps were within 0.1 eV of VASP's. Its effect on the slabs is untested.", "warnings": ["Nothing tests how far the two crystals would react in time, or whether this interface could be grown. Other faces, endings or oxygen contents can give very different values."], "caution": "Some of these results are doubtful; see the notes after them.", "substrate": {"formula": "MoS2", "space_group": "P6_3/mmc", "lattice_lengths_A": [3.175, 3.175, 12.402], "face": "(0001)", "cells_in_the_ending": 1, "outer_planes_before_relaxing": "S, Mo at 1.6 Å", "on_the_relaxed_bare_face": "each element's outermost atom lies at a depth of 0.0 Å for S and 1.6 Å for Mo", "hse06_gap_eV": 1.45, "r2scan_rvv10_gap_without_spin_orbit_coupling_eV": 1.01, "spin_orbit_coupling_included": true, "bare_ionisation_energy_eV": 5.73, "bare_electron_affinity_eV": 4.29}, "film": {"formula": "BiAlO3", "space_group": "R3c", "lattice_lengths_A": [5.351, 5.351, 13.242], "face": "(11-20)", "cells_in_the_ending": 1, "outer_planes_before_relaxing": "O₂, Bi₂Al₂O at 1.4 Å, O at 1.6 Å, O₄ at 2.7 Å (the cut goes through a plane of O₄, and leaves it partly filled, with O₂)", "on_the_relaxed_bare_face": "each element's outermost atom lies at a depth of 0.0 Å for O, 0.9 Å for Bi and 1.5 Å for Al", "note": "The lattice lengths are the unstrained crystal's, and the bare levels the strained film's.", "hse06_gap_eV": 3.56, "r2scan_rvv10_gap_without_spin_orbit_coupling_eV": 3.33, "spin_orbit_coupling_included": true, "bare_ionisation_energy_eV": null, "bare_electron_affinity_eV": null}, "fit": "2 cells of BiAlO₃(11-20) on 10 of MoS₂(0001), with [1-10-1] along [1-100], in 87.3 Å² and 260 atoms; the film is strained by +4.6% and +2.0% in the plane and −1.7% along its normal", "values": {"valence_offset_eV": -1.79, "conduction_offset_eV": 0.32, "work_of_separation_J_per_m2": 0.33, "shortest_distance_across_A": 2.82, "interface_dipole_eV": null, "alignment": "straddling (type I), with the lower conduction edge in MoS₂ and the higher valence edge in MoS₂"}, "standard_errors": {}, "definitions": {"valence_offset_eV": "The film's valence edge less the substrate's.", "conduction_offset_eV": "The film's conduction edge less the substrate's.", "work_of_separation_J_per_m2": "The energy to part the interface into two relaxed slabs, with the film still strained.", "shortest_distance_across_A": "The shortest distance between an atom of the substrate and one of the film.", "interface_dipole_eV": "How far joining raises the film's levels against the substrate's, from where a common vacuum level puts them."}, "search": ["the learned potential PET-MAD, with D3's dispersion, relaxed 48 placings of 3 pairs of endings, and has a work of separation of 0.39 J/m² for this one", "MoS₂ ends, before relaxing and in one cell of its face, in S, Mo at 1.6 Å", "BiAlO₃ ends, before relaxing and in one cell of its face, in O₂, Bi₂Al₂O at 1.4 Å, O at 1.6 Å, O₄ at 2.7 Å (the cut goes through a plane of O₄, and leaves it partly filled, with O₂)"], "other_endings": null, "bonding": "shortest distance across 2.82 Å (O–S, the film's atom first); contacts within 1.17 times their covalent radii and 0.7 Å of both atoms' shortest: none", "structure": {"cell_A": [[0.0, 5.499, 0.0], [-15.874, 0.0, 0.0], [0.0, 0.0, 56.0]], "symbols": "S Mo S S Mo S S Mo S S Mo S S Mo S S Mo S S Mo S S Mo S S Mo S S Mo S S Mo S S Mo S S Mo S S Mo S S Mo S S Mo S S Mo S S Mo S S Mo S S Mo S S Mo S S Mo S S Mo S S Mo S S Mo S S Mo S S Mo S S Mo S S Mo S S Mo S S Mo S S Mo S S Mo S S Mo S S Mo S S Mo S S Mo S S Mo S S Mo S S Mo S O O O Bi Bi Al Al O O O O O O Bi Bi Al Al O O O O O O Bi Bi Al Al O O O O O O Bi Bi Al Al O O O O O O Bi Bi Al Al O O O O O O Bi Bi Al Al O O O O O O Bi Bi Al Al O O O O O O Bi Bi Al Al O O O O O O Bi Bi Al Al O O O O O O Bi Bi Al Al O O O O O O Bi Bi Al Al O O O O O O Bi Bi Al Al O O O O O O Bi Bi Al Al O O O O O O Bi Bi Al Al O O O", "substrate_atoms": 120, "positions_from_the_learned_potential_A": [[-11.11, 0.92, 6.76], [-12.7, 1.83, 8.32], [-11.11, 0.92, 9.87], [-12.7, 1.83, 12.92], [-11.11, 0.92, 14.48], [-12.7, 1.83, 16.03], [-11.11, 0.92, 19.12], [-12.7, 1.83, 20.68], [-11.11, 0.92, 22.24], [-12.7, 1.82, 25.24], [-11.11, 0.9, 26.78], [-12.68, 1.8, 28.33], [-12.7, 3.67, 6.76], [-14.29, 4.58, 8.32], [-12.7, 3.67, 9.87], [-14.29, 4.58, 12.92], [-12.7, 3.67, 14.48], [-14.29, 4.58, 16.03], [-12.7, 3.67, 19.12], [-14.29, 4.58, 20.68], [-12.7, 3.67, 22.24], [-14.3, 4.56, 25.25], [-12.69, 3.65, 26.8], [-14.27, 4.57, 28.37], [-7.94, 0.92, 6.76], [-9.53, 1.83, 8.32], [-7.94, 0.92, 9.87], [-9.52, 1.83, 12.92], [-7.94, 0.92, 14.48], [-9.52, 1.83, 16.03], [-7.94, 0.92, 19.12], [-9.52, 1.83, 20.68], [-7.94, 0.92, 22.24], [-9.53, 1.83, 25.24], [-7.95, 0.92, 26.8], [-9.55, 1.82, 28.35], [-9.53, 3.67, 6.76], [-11.11, 4.58, 8.32], [-9.53, 3.67, 9.87], [-11.11, 4.58, 12.92], [-9.52, 3.67, 14.48], [-11.11, 4.58, 16.03], [-9.52, 3.67, 19.12], [-11.11, 4.58, 20.68], [-9.52, 3.67, 22.24], [-11.11, 4.57, 25.23], [-9.53, 3.67, 26.8], [-11.11, 4.58, 28.36], [-4.76, 0.92, 6.76], [-6.35, 1.83, 8.32], [-4.76, 0.92, 9.87], [-6.35, 1.83, 12.92], [-4.76, 0.92, 14.48], [-6.35, 1.83, 16.03], [-4.76, 0.92, 19.12], [-6.35, 1.83, 20.68], [-4.76, 0.92, 22.24], [-6.34, 1.84, 25.28], [-4.76, 0.92, 26.85], [-6.39, 1.84, 28.38], [-6.35, 3.67, 6.76], [-7.94, 4.58, 8.32], [-6.35, 3.67, 9.87], [-7.94, 4.58, 12.92], [-6.35, 3.67, 14.48], [-7.94, 4.58, 16.03], [-6.35, 3.67, 19.12], [-7.94, 4.58, 20.68], [-6.35, 3.67, 22.24], [-7.93, 4.58, 25.25], [-6.36, 3.68, 26.84], [-7.96, 4.61, 28.36], [-1.59, 0.92, 6.76], [-3.18, 1.83, 8.32], [-1.59, 0.92, 9.87], [-3.17, 1.83, 12.92], [-1.59, 0.92, 14.48], [-3.17, 1.83, 16.03], [-1.59, 0.92, 19.12], [-3.17, 1.83, 20.68], [-1.59, 0.92, 22.24], [-3.18, 1.84, 25.3], [-1.59, 0.91, 26.83], [-3.16, 1.83, 28.4], [-3.18, 3.67, 6.76], [-4.76, 4.58, 8.32], [-3.18, 3.67, 9.87], [-4.76, 4.58, 12.92], [-3.17, 3.67, 14.48], [-4.76, 4.58, 16.03], [-3.17, 3.67, 19.12], [-4.76, 4.58, 20.68], [-3.17, 3.67, 22.24], [-4.76, 4.59, 25.29], [-3.18, 3.67, 26.85], [-4.77, 4.59, 28.41], [-14.29, 0.92, 6.76], [-0.0, 1.83, 8.32], [-14.29, 0.92, 9.87], [-0.0, 1.83, 12.92], [-14.29, 0.92, 14.48], [-0.0, 1.83, 16.03], [-14.29, 0.92, 19.12], [-0.0, 1.83, 20.68], [-14.29, 0.92, 22.24], [-0.01, 1.83, 25.27], [-14.28, 0.89, 26.8], [-15.85, 1.81, 28.36], [-0.0, 3.67, 6.76], [-1.59, 4.58, 8.32], [-0.0, 3.67, 9.87], [-1.59, 4.58, 12.92], [-0.0, 3.67, 14.48], [-1.59, 4.58, 16.03], [-0.0, 3.67, 19.12], [-1.59, 4.58, 20.68], [-0.0, 3.67, 22.24], [-1.6, 4.58, 25.28], [-15.87, 3.66, 26.83], [-1.58, 4.59, 28.39], [-4.53, 3.47, 49.24], [-1.06, 2.64, 48.95], [-7.0, 4.0, 48.05], [-7.34, 1.63, 47.98], [-3.2, 2.12, 48.4], [-0.85, 3.99, 47.63], [-5.28, 4.0, 47.75], [-2.64, 3.96, 47.46], [-5.02, 2.5, 46.75], [-0.66, 0.1, 46.78], [-0.51, 2.66, 46.4], [-4.93, 5.26, 46.52], [-2.89, 1.11, 45.38], [-3.18, 4.38, 45.29], [-6.96, 4.41, 45.09], [-4.92, 1.34, 45.33], [-1.02, 1.28, 45.27], [-6.8, 1.12, 45.03], [-0.92, 5.17, 44.14], [-4.68, 2.66, 44.02], [-4.77, 5.38, 43.9], [-0.96, 2.43, 43.8], [-6.85, 3.86, 42.82], [-7.17, 1.57, 42.64], [-3.2, 1.57, 42.64], [-1.0, 4.02, 42.63], [-4.97, 4.02, 42.64], [-2.88, 3.86, 42.45], [-4.92, 2.43, 41.47], [-0.7, 5.42, 41.4], [-0.7, 2.67, 41.24], [-4.92, 5.18, 41.17], [-2.88, 1.11, 40.19], [-3.2, 4.32, 40.01], [-7.17, 4.32, 40.01], [-4.97, 1.27, 40.0], [-1.0, 1.27, 40.01], [-6.85, 1.11, 39.82], [-0.96, 5.18, 38.84], [-4.67, 2.68, 38.77], [-4.67, 5.42, 38.61], [-0.96, 2.43, 38.54], [-6.85, 3.86, 37.56], [-7.17, 1.57, 37.38], [-3.2, 1.57, 37.38], [-1.0, 4.02, 37.37], [-4.97, 4.02, 37.38], [-2.88, 3.86, 37.19], [-4.94, 2.4, 36.26], [-0.82, 5.38, 36.1], [-0.72, 2.66, 36.0], [-4.89, 5.15, 35.87], [-2.85, 1.12, 34.97], [-2.99, 4.41, 34.93], [-7.14, 4.37, 34.73], [-4.99, 1.28, 34.75], [-0.96, 1.34, 34.68], [-6.86, 1.11, 34.64], [-0.97, 5.28, 33.48], [-4.5, 2.68, 33.64], [-4.66, 0.12, 33.22], [-1.04, 2.52, 33.28], [-6.63, 3.94, 32.54], [-7.15, 2.05, 31.65], [-3.38, 1.62, 32.05], [-1.32, 4.01, 32.29], [-4.84, 3.99, 32.39], [-3.05, 4.01, 31.97], [-5.03, 2.63, 31.08], [-0.56, 3.46, 30.81], [-12.46, 3.47, 49.24], [-9.0, 2.64, 48.95], [-14.94, 4.0, 48.05], [-15.28, 1.63, 47.98], [-11.14, 2.12, 48.4], [-8.79, 3.99, 47.63], [-13.21, 4.0, 47.75], [-10.58, 3.96, 47.46], [-12.96, 2.5, 46.75], [-8.6, 0.1, 46.78], [-8.45, 2.66, 46.4], [-12.87, 5.26, 46.52], [-10.83, 1.11, 45.38], [-11.11, 4.38, 45.29], [-14.9, 4.41, 45.09], [-12.85, 1.34, 45.33], [-8.95, 1.28, 45.27], [-14.74, 1.12, 45.03], [-8.85, 5.17, 44.14], [-12.62, 2.66, 44.02], [-12.71, 5.38, 43.9], [-8.89, 2.43, 43.8], [-14.78, 3.86, 42.82], [-15.1, 1.57, 42.64], [-11.13, 1.57, 42.64], [-8.94, 4.02, 42.63], [-12.91, 4.02, 42.64], [-10.82, 3.86, 42.45], [-12.86, 2.43, 41.47], [-8.63, 5.42, 41.4], [-8.64, 2.67, 41.24], [-12.86, 5.18, 41.17], [-10.82, 1.11, 40.19], [-11.13, 4.32, 40.01], [-15.1, 4.32, 40.01], [-12.91, 1.27, 40.0], [-8.94, 1.27, 40.01], [-14.78, 1.11, 39.82], [-8.89, 5.18, 38.84], [-12.6, 2.68, 38.77], [-12.6, 5.42, 38.61], [-8.89, 2.43, 38.54], [-14.78, 3.86, 37.56], [-15.1, 1.57, 37.38], [-11.13, 1.57, 37.38], [-8.94, 4.02, 37.37], [-12.91, 4.02, 37.38], [-10.82, 3.86, 37.19], [-12.87, 2.4, 36.25], [-8.74, 5.37, 36.1], [-8.65, 2.66, 36.0], [-12.83, 5.15, 35.86], [-10.78, 1.11, 34.99], [-10.92, 4.41, 34.93], [-15.08, 4.38, 34.74], [-12.91, 1.28, 34.75], [-8.89, 1.33, 34.69], [-14.79, 1.12, 34.63], [-8.89, 5.26, 33.49], [-12.42, 2.68, 33.63], [-12.56, 0.13, 33.22], [-8.99, 2.48, 33.28], [-14.55, 3.97, 32.58], [-15.1, 2.1, 31.66], [-11.31, 1.65, 32.01], [-9.23, 3.97, 32.29], [-12.76, 4.01, 32.4], [-10.96, 4.0, 31.98], [-12.98, 2.69, 31.08], [-8.53, 3.36, 30.8]], "relaxed_positions_A": [[-11.11, 0.92, 6.76], [-12.7, 1.83, 8.32], [-11.11, 0.92, 9.87], [-12.7, 1.83, 12.92], [-11.11, 0.92, 14.48], [-12.7, 1.83, 16.03], [-11.11, 0.92, 19.12], [-12.7, 1.83, 20.68], [-11.11, 0.92, 22.24], [-12.71, 1.82, 25.24], [-11.11, 0.9, 26.78], [-12.68, 1.8, 28.34], [-12.7, 3.67, 6.76], [-14.29, 4.58, 8.32], [-12.7, 3.67, 9.87], [-14.29, 4.58, 12.92], [-12.7, 3.67, 14.48], [-14.29, 4.58, 16.03], [-12.7, 3.67, 19.12], [-14.29, 4.58, 20.68], [-12.7, 3.67, 22.24], [-14.3, 4.56, 25.27], [-12.7, 3.65, 26.81], [-14.27, 4.57, 28.39], [-7.94, 0.92, 6.76], [-9.53, 1.83, 8.32], [-7.94, 0.92, 9.87], [-9.52, 1.83, 12.92], [-7.94, 0.92, 14.48], [-9.52, 1.83, 16.03], [-7.94, 0.92, 19.12], [-9.52, 1.83, 20.68], [-7.94, 0.92, 22.24], [-9.52, 1.84, 25.25], [-7.95, 0.92, 26.81], [-9.55, 1.82, 28.36], [-9.53, 3.67, 6.76], [-11.11, 4.58, 8.32], [-9.53, 3.67, 9.87], [-11.11, 4.58, 12.92], [-9.52, 3.67, 14.48], [-11.11, 4.58, 16.03], [-9.52, 3.67, 19.12], [-11.11, 4.58, 20.68], [-9.52, 3.67, 22.24], [-11.11, 4.56, 25.25], [-9.52, 3.66, 26.82], [-11.12, 4.58, 28.37], [-4.76, 0.92, 6.76], [-6.35, 1.83, 8.32], [-4.76, 0.92, 9.87], [-6.35, 1.83, 12.92], [-4.76, 0.92, 14.48], [-6.35, 1.83, 16.03], [-4.76, 0.92, 19.12], [-6.35, 1.83, 20.68], [-4.76, 0.92, 22.24], [-6.33, 1.85, 25.29], [-4.77, 0.92, 26.87], [-6.39, 1.83, 28.39], [-6.35, 3.67, 6.76], [-7.94, 4.58, 8.32], [-6.35, 3.67, 9.87], [-7.94, 4.58, 12.92], [-6.35, 3.67, 14.48], [-7.94, 4.58, 16.03], [-6.35, 3.67, 19.12], [-7.94, 4.58, 20.68], [-6.35, 3.67, 22.24], [-7.93, 4.58, 25.27], [-6.36, 3.68, 26.86], [-7.96, 4.61, 28.37], [-1.59, 0.92, 6.76], [-3.18, 1.83, 8.32], [-1.59, 0.92, 9.87], [-3.17, 1.83, 12.92], [-1.59, 0.92, 14.48], [-3.17, 1.83, 16.03], [-1.59, 0.92, 19.12], [-3.17, 1.83, 20.68], [-1.59, 0.92, 22.24], [-3.18, 1.84, 25.32], [-1.59, 0.91, 26.85], [-3.17, 1.83, 28.43], [-3.18, 3.67, 6.76], [-4.76, 4.58, 8.32], [-3.18, 3.67, 9.87], [-4.76, 4.58, 12.92], [-3.17, 3.67, 14.48], [-4.76, 4.58, 16.03], [-3.17, 3.67, 19.12], [-4.76, 4.58, 20.68], [-3.17, 3.67, 22.24], [-4.76, 4.59, 25.32], [-3.18, 3.67, 26.88], [-4.78, 4.59, 28.44], [-14.29, 0.92, 6.76], [-0.0, 1.83, 8.32], [-14.29, 0.92, 9.87], [0.0, 1.83, 12.92], [-14.29, 0.92, 14.48], [0.0, 1.83, 16.03], [-14.29, 0.92, 19.12], [0.0, 1.83, 20.68], [-14.29, 0.92, 22.24], [-0.02, 1.83, 25.28], [-14.28, 0.9, 26.81], [-15.84, 1.81, 28.38], [-0.0, 3.67, 6.76], [-1.59, 4.58, 8.32], [-0.0, 3.67, 9.87], [-1.59, 4.58, 12.92], [0.0, 3.67, 14.48], [-1.59, 4.58, 16.03], [0.0, 3.67, 19.12], [-1.59, 4.58, 20.68], [0.0, 3.67, 22.24], [-1.6, 4.58, 25.31], [-15.88, 3.66, 26.85], [-1.58, 4.59, 28.41], [-4.53, 3.48, 49.25], [-1.06, 2.65, 48.96], [-7.0, 4.0, 48.06], [-7.34, 1.64, 47.99], [-3.2, 2.13, 48.41], [-0.86, 3.99, 47.64], [-5.28, 4.0, 47.76], [-2.64, 3.96, 47.46], [-5.02, 2.5, 46.76], [-0.66, 0.11, 46.78], [-0.51, 2.66, 46.41], [-4.93, 5.26, 46.53], [-2.89, 1.12, 45.39], [-3.18, 4.39, 45.29], [-6.96, 4.42, 45.1], [-4.92, 1.34, 45.34], [-1.02, 1.28, 45.28], [-6.8, 1.12, 45.03], [-0.92, 5.18, 44.14], [-4.68, 2.66, 44.03], [-4.77, 5.38, 43.91], [-0.96, 2.44, 43.81], [-6.85, 3.87, 42.83], [-7.17, 1.58, 42.64], [-3.2, 1.58, 42.65], [-1.01, 4.03, 42.64], [-4.97, 4.03, 42.65], [-2.88, 3.87, 42.46], [-4.93, 2.43, 41.48], [-0.7, 5.43, 41.41], [-0.7, 2.68, 41.25], [-4.93, 5.18, 41.18], [-2.88, 1.12, 40.2], [-3.2, 4.33, 40.01], [-7.17, 4.33, 40.02], [-4.97, 1.28, 40.01], [-1.01, 1.28, 40.02], [-6.85, 1.12, 39.83], [-0.96, 5.18, 38.85], [-4.67, 2.68, 38.78], [-4.67, 5.43, 38.62], [-0.96, 2.44, 38.55], [-6.85, 3.87, 37.57], [-7.17, 1.58, 37.39], [-3.2, 1.58, 37.39], [-1.01, 4.03, 37.38], [-4.97, 4.03, 37.39], [-2.88, 3.87, 37.2], [-4.94, 2.4, 36.26], [-0.81, 5.39, 36.11], [-0.72, 2.66, 36.02], [-4.89, 5.15, 35.87], [-2.86, 1.11, 35.0], [-2.99, 4.41, 34.94], [-7.13, 4.39, 34.73], [-4.97, 1.29, 34.76], [-0.97, 1.34, 34.7], [-6.85, 1.12, 34.64], [-0.98, 5.29, 33.5], [-4.47, 2.68, 33.65], [-4.65, 0.11, 33.23], [-1.06, 2.52, 33.3], [-6.62, 3.93, 32.56], [-7.15, 2.03, 31.68], [-3.37, 1.62, 32.05], [-1.32, 4.01, 32.29], [-4.83, 3.98, 32.39], [-3.04, 4.01, 31.96], [-5.03, 2.6, 31.1], [-0.55, 3.44, 30.83], [-12.47, 3.48, 49.25], [-9.0, 2.65, 48.96], [-14.94, 4.0, 48.06], [-15.28, 1.64, 47.99], [-11.14, 2.13, 48.41], [-8.79, 3.99, 47.64], [-13.21, 4.0, 47.76], [-10.58, 3.96, 47.46], [-12.96, 2.5, 46.76], [-8.6, 0.11, 46.78], [-8.45, 2.66, 46.41], [-12.87, 5.26, 46.53], [-10.83, 1.12, 45.39], [-11.11, 4.39, 45.29], [-14.9, 4.42, 45.1], [-12.85, 1.34, 45.34], [-8.95, 1.28, 45.28], [-14.74, 1.12, 45.03], [-8.85, 5.18, 44.14], [-12.62, 2.66, 44.03], [-12.71, 5.38, 43.91], [-8.89, 2.44, 43.81], [-14.79, 3.87, 42.83], [-15.1, 1.58, 42.64], [-11.13, 1.58, 42.65], [-8.94, 4.03, 42.64], [-12.91, 4.03, 42.65], [-10.82, 3.87, 42.46], [-12.86, 2.43, 41.48], [-8.64, 5.43, 41.41], [-8.64, 2.68, 41.25], [-12.86, 5.18, 41.18], [-10.82, 1.12, 40.2], [-11.13, 4.33, 40.01], [-15.1, 4.33, 40.02], [-12.91, 1.28, 40.01], [-8.94, 1.28, 40.02], [-14.78, 1.12, 39.83], [-8.89, 5.18, 38.85], [-12.6, 2.68, 38.78], [-12.61, 5.43, 38.62], [-8.89, 2.44, 38.55], [-14.79, 3.87, 37.57], [-15.1, 1.58, 37.39], [-11.13, 1.58, 37.39], [-8.94, 4.03, 37.38], [-12.91, 4.03, 37.39], [-10.82, 3.87, 37.2], [-12.87, 2.4, 36.27], [-8.74, 5.38, 36.11], [-8.65, 2.66, 36.02], [-12.83, 5.15, 35.87], [-10.79, 1.11, 35.01], [-10.92, 4.41, 34.93], [-15.08, 4.4, 34.74], [-12.91, 1.29, 34.76], [-8.9, 1.33, 34.7], [-14.79, 1.12, 34.64], [-8.89, 5.26, 33.49], [-12.4, 2.69, 33.65], [-12.57, 0.13, 33.23], [-9.0, 2.49, 33.3], [-14.55, 3.96, 32.61], [-15.1, 2.1, 31.69], [-11.3, 1.65, 32.04], [-9.23, 3.97, 32.29], [-12.76, 4.01, 32.41], [-10.96, 4.0, 31.99], [-12.98, 2.67, 31.11], [-8.52, 3.33, 30.82]], "largest_force_eV_per_A": 0.049}, "notes_on_the_results": {"warnings": ["In the slab of BiAlO₃, the elements' potentials have shifted from the bulk's by amounts that differ by 0.28 eV, and their mean places its edges.", "BiAlO₃'s bare levels, and so the dipole, are those of its partly filled plane, and may be far from a real surface's. So may the line-up, where the crystals hardly bond.", "The comparison with measurements had no search of the whole zone, and took every spin–orbit shift from r²SCAN, so it doesn't test how the edges of BiAlO₃ are found here."], "why_null": "Values of bare_ionisation_energy_eV, bare_electron_affinity_eV, interface_dipole_eV and other_endings that aren't known to be sound are left out."}, "run_times": ["structure search with the learned potential PET-MAD and D3 (260 atoms): 1,276 s on 16 vCPUs (AMD EPYC).", "r²SCAN+rVV10 potentials and edges of a bulk crystal in our DFT code, 2 runs (6 to 10 atoms): 5 s each on 16 vCPUs (AMD EPYC, Intel Xeon).", "HSE06 band edges of a bulk crystal in our DFT code, 2 runs (6 to 10 atoms): 6 to 10 s each on 16 vCPUs (AMD EPYC).", "r²SCAN+rVV10 relaxation of a slab in our DFT code, 7 runs (120 to 260 atoms): 98 to 1,492 s each on 16 vCPUs (AMD EPYC).", "r²SCAN+rVV10 single point of a slab in our DFT code, 7 runs (120 to 260 atoms): 62 to 818 s each on 16 vCPUs (AMD EPYC, Intel Xeon).", "HSE06 band edges of MoS₂, at listed points and over the zone, in our DFT code (6 atoms): 10 s on 16 vCPUs (AMD EPYC).", "HSE06 band edges of BiAlO₃, at listed points and over the zone, in our DFT code (10 atoms): 27 s on 16 vCPUs (AMD EPYC).", "HSE06 band edges of BiAlO₃ over the zone, without and with spin–orbit coupling, each started from r²SCAN, in our DFT code (10 atoms): 549 s on 16 vCPUs (Intel Xeon)."]}